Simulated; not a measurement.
{"subject": "Diffusion of B as an interstitial along the Σ9 (221)[1-10] symmetric tilt boundary of RuAl (CsCl type)", "series": ["Interstitials diffusing along the Σ9 (221)[1-10] symmetric tilt boundary of RuAl (CsCl type), in which the moving element changes", "Diffusion of B as an interstitial along grain boundaries of RuAl (CsCl type), in which the boundary changes"], "method": "Plane-wave PAW r²SCAN, at a cutoff of 450 eV, with no spin–orbit coupling, zero-point energy, tunnelling or entropy. The periodic cell has 144 sites and one defect, 8.9 Å from its images. Its size is fixed, as are the atoms at its second boundary, 12.2 Å away. The perfect crystal's cell has 128 sites, and meshes that are about as dense. A learned potential proposed the defect's forms and the hops between them, some of several atoms at once, within about 4.5 Å of the boundary. An optimiser of ours then relaxed on r²SCAN's forces the forms that might be lowest, and the forms and saddles of the lowest routes, aiming at 0.03 eV/Å, on 5 k-points and with a Gaussian smearing of 0.25 eV. Those runs had no spin. For some lesser hop it found only a path that stays under the route's top, and no saddle. Hops in which atoms pass from site to site in a ring round the cell, or that take an antisite about half its width from the rest of the defect, were left out. Each relaxed hop was traced from end to end, in steps that move no atom by more than about 1 Å, so a short one may have no points but its ends and its top. No frequencies were calculated. Each energy is a single point on 30 k-points, with a search for lower electronic states, extrapolated from a smearing of 0.15 eV. There the program solves a few k-points and interpolates to the rest, and the search's trials take a coarser mesh. The other methods are such single points on r²SCAN's deciding structures, on 30 k-points, scaled to their own volume of RuAl: PBEsol (360 eV, lengths × 0.9975) and RPBE (360 eV, lengths × 1.0131). Lengths, charges and moments are r²SCAN's. A route is a chain of hops that carries B on without end, at least partly along the named direction, and its migration barrier is its highest point over that defect's lowest form. Each migration barrier counts from the lowest state in its own cell, so where the boundary binds the mover it can have a higher one than the crystal and still carry more.", "known_errors": "In random cases without a gap, a second search, twice as hard and on another potential, changed the easiest direction's value by 0.03 eV on average (2% of the mean value), and by over 0.1 eV in 4 of 32, and the other direction's by 0.02 eV on average (1% of the mean value), and by over 0.1 eV in 3 of 32. In tests, mostly of metals' grain boundaries, a new search in a cell of about twice the area changed the easiest direction's value by 0.15 eV on average (8% of the mean value), and by over 0.1 eV in 7 of 12, and the other direction's by 0.13 eV on average (6% of the mean value), and by over 0.1 eV in 3 of 11. One ordered boundary or interface at 0 K isn't a real one, which is more disordered and has many routes.", "lab_check": "Too few measurements could be compared to pass or fail our migration barriers in conducting compounds. The mean error of r²SCAN was 1.56 eV for 3 loosely measured activation energies of guests in films of TiN (205% of their size, with all of ours too high). Such measurements disagree widely, and a film may have open gaps between its grains.", "clean_boundary": {"method": "r²SCAN", "crystal": "CsCl type", "sigma": 9, "disorientation_deg": 38.94, "energy_J_m2": 1.582, "excess_volume_A": 0.28, "work_of_separation_J_m2": 3.98, "roomiest_hole_radius_A": 2.03, "roomiest_hole_radius_in_the_bulk_A": 1.67, "repeat_in_coincidence_cells": 1, "found_by": "A search of 1,009 trials on interatomic potentials, ranked by the learned PET-MAD, varied the grains' slide, the boundary's number of atoms and its repeat, at the crystal's composition. r²SCAN relaxed the lowest candidates, and this is the lowest of those that ended soundly, or the simplest that ties with it. Another form lies within 3% of its energy."}, "in_the_perfect_crystal": [{"defect": "B as an interstitial", "searched": {"PET-MAD": {"starts": 23, "forms": 2, "paths": 13}, "r²SCAN": {"forms": 1, "paths": 1, "further_tops_looked_at": 1}}, "forms": [{"form": "A", "B": {"neighbours_A": {"Al": [1.97, 1.97], "Ru": [2.04, 2.04, 2.04, 2.04]}, "next_atom_beyond_those_A": 3.35, "Voronoi_volume_A3": 8.2, "Bader_charge_e": -1.06}, "over_the_lowest_form_eV": {"r²SCAN": 0.0}}], "main_hops": [{"hop": 1, "between_forms": ["A", "A"], "atoms_that_move_A": [["B", 2.11]], "B_at_the_top": {"neighbours_A": {"Ru": [1.83, 2.1, 2.36, 2.37], "Al": [1.92, 2.43, 2.43]}, "next_atom_beyond_those_A": 2.8, "Voronoi_volume_A3": 9.4, "Bader_charge_e": -0.55}, "top_over_its_two_ends_eV": {"r²SCAN": [1.38, 1.38]}, "top_over_the_lowest_form_eV": {"r²SCAN": 1.38}}], "lowest_route_in_any_direction": {"hops_in_a_repeat": 2, "repeat_A": 2.98, "highest_hop": 1, "migration_barrier_eV": {"r²SCAN": 1.38, "PBEsol": 1.37, "RPBE": 1.29}}}], "at_the_boundary": [{"defect": "B as an interstitial", "searched": {"PET-MAD": {"starts": 88, "forms": 12, "paths": 115}, "r²SCAN": {"forms": 4, "paths": 7, "further_tops_looked_at": 2}}, "forms": [{"form": "A", "B": {"height_A": 1.36, "neighbours_A": {"Ru": [2.06, 2.08, 2.16, 2.21], "Al": [2.22, 2.25]}, "next_atom_beyond_those_A": 3.0, "Voronoi_volume_A3": 10.5, "Bader_charge_e": -0.61}, "atoms_between_sites": ["Al", "B"], "host_atoms_well_off_their_sites": 1, "over_the_lowest_form_eV": {"r²SCAN": 0.0}}, {"form": "B", "B": {"height_A": 1.39, "neighbours_A": {"Ru": [2.04, 2.13, 2.32, 2.33], "Al": [2.18, 2.56, 2.56]}, "next_atom_beyond_those_A": 2.75, "Voronoi_volume_A3": 10.5, "Bader_charge_e": -0.59}, "atoms_between_sites": ["Al", "B"], "host_atoms_well_off_their_sites": 1, "over_the_lowest_form_eV": {"r²SCAN": 0.01}}, {"form": "C", "B": {"height_A": 2.09, "neighbours_A": {"Ru": [2.07, 2.08, 2.08, 2.17], "Al": [2.08, 2.19]}, "next_atom_beyond_those_A": 3.07, "Voronoi_volume_A3": 9.7, "Bader_charge_e": -0.75}, "atoms_between_sites": ["Al", "B"], "host_atoms_well_off_their_sites": 1, "over_the_lowest_form_eV": {"r²SCAN": 1.76}}, {"form": "D", "B": {"height_A": 2.62, "neighbours_A": {"Al": [2.01, 2.03], "Ru": [2.02, 2.03, 2.04, 2.11]}, "next_atom_beyond_those_A": 3.05, "Voronoi_volume_A3": 8.6, "Bader_charge_e": -0.97}, "atoms_between_sites": ["Al", "B"], "over_the_lowest_form_eV": {"r²SCAN": 1.79}}], "main_hops": [{"hop": 1, "between_forms": ["A", "A"], "atoms_that_move_A": [["B", 3.12], ["Al", 0.84], ["Al", 0.84]], "B_at_the_top": {"height_A": 0.46, "neighbours_A": {"Ru": [1.89, 1.89, 2.04], "Al": [2.34, 2.35, 2.35]}, "next_atom_beyond_those_A": 3.31, "Voronoi_volume_A3": 10.4, "Bader_charge_e": -0.31}, "top_over_its_two_ends_eV": {"r²SCAN": [1.96, 1.96]}, "top_over_the_lowest_form_eV": {"r²SCAN": 1.96}}, {"hop": 2, "between_forms": ["B", "A"], "atoms_that_move_A": [["B", 3.67], ["Al", 1.02], ["Al", 0.84]], "B_at_the_top": {"height_A": 0.46, "neighbours_A": {"Ru": [1.89, 1.89, 2.04], "Al": [2.34, 2.35, 2.35]}, "next_atom_beyond_those_A": 3.31, "Voronoi_volume_A3": 10.4, "Bader_charge_e": -0.31}, "top_over_its_two_ends_eV": {"r²SCAN": [1.95, 1.96]}, "top_over_the_lowest_form_eV": {"r²SCAN": 1.96}}, {"hop": 3, "between_forms": ["D", "C"], "atoms_that_move_A": [["B", 1.73]], "B_at_the_top": {"height_A": 2.48, "neighbours_A": {"Ru": [1.96, 2.08, 2.2], "Al": [2.11, 2.36]}, "next_atom_beyond_those_A": 2.56, "Voronoi_volume_A3": 10.1, "Bader_charge_e": -0.54, "moment_muB": 0.0}, "top_over_its_two_ends_eV": {"r²SCAN": [0.19, 0.21]}, "top_over_the_lowest_form_eV": {"r²SCAN": 1.98}}, {"hop": 4, "between_forms": ["D", "A"], "atoms_that_move_A": [["B", 3.08], ["Al", 0.84]], "B_at_the_top": {"height_A": 1.61, "neighbours_A": {"Ru": [1.98, 2.15, 2.27], "Al": [2.12, 2.24, 2.25]}, "next_atom_beyond_those_A": 2.82, "Voronoi_volume_A3": 10.6, "Bader_charge_e": -0.87}, "top_over_its_two_ends_eV": {"r²SCAN": [0.62, 2.41]}, "top_over_the_lowest_form_eV": {"r²SCAN": 2.41}}, {"hop": 5, "between_forms": ["B", "C"], "atoms_that_move_A": [["B", 3.24], ["Al", 1.18], ["Al", 0.86]], "B_at_the_top": {"height_A": 1.33, "neighbours_A": {"Ru": [1.9, 2.02, 2.27], "Al": [2.08, 2.14, 2.4]}, "next_atom_beyond_those_A": 2.98, "Voronoi_volume_A3": 10.1, "Bader_charge_e": -0.67}, "top_over_its_two_ends_eV": {"r²SCAN": [2.6, 0.85]}, "top_over_the_lowest_form_eV": {"r²SCAN": 2.61}}], "lowest_route_along_[1-10]": {"hops_in_a_repeat": 3, "repeat_A": {"[1-10]": 4.22, "[11-4]": 0.0}, "highest_hop": 1, "migration_barrier_eV": {"r²SCAN": 1.96, "PBEsol": 2.06, "RPBE": 1.77}}, "lowest_route_along_[11-4]": {"hops_in_a_repeat": 4, "repeat_A": {"[1-10]": 6.33, "[11-4]": 6.33}, "highest_hop": 5, "migration_barrier_eV": {"r²SCAN": 2.61, "PBEsol": 2.52, "RPBE": 2.28}}}], "result": {"in the perfect crystal": {"migration_barrier_eV": {"r²SCAN": 1.38, "PBEsol": 1.37, "RPBE": 1.29}}, "along [1-10]": {"migration_barrier_eV": {"r²SCAN": 1.96, "PBEsol": 2.06, "RPBE": 1.77}}, "along [11-4]": {"migration_barrier_eV": {"r²SCAN": 2.61, "PBEsol": 2.52, "RPBE": 2.28}}, "segregation_energy_eV_negative_if_bound": {"r²SCAN": -1.78, "PBEsol": -1.76, "RPBE": -1.57}, "easiest_top_over_the_lowest_state_in_the_perfect_crystal_eV": {"r²SCAN": 0.18, "PBEsol": 0.3, "RPBE": 0.2}, "easiest_direction_less_the_perfect_crystal_eV": {"r²SCAN": 0.59, "PBEsol": 0.69, "RPBE": 0.47}, "agreement": "The methods agree on the sign. In r²SCAN, PBEsol and RPBE the migration barrier is higher along the boundary. They span 0.22 eV, or 32% of the largest.", "with_the_segregation_energy_counted": {"about": "That difference plus the segregation energy is the change in the activation energy of the flux that this defect carries, while it's dilute and in equilibrium with the perfect crystal. A strongly bound one soon fills its sites, and then gains less. Another defect may carry more.", "easiest_direction_less_the_perfect_crystal_eV": {"r²SCAN": -1.19, "PBEsol": -1.07, "RPBE": -1.1}, "agreement": "The methods agree on the sign. In r²SCAN, PBEsol and RPBE that flux has a lower activation energy along the boundary. They span 0.12 eV, or 10% of the largest."}, "log10_rates": {"about": "The common logarithm of (kT/h) exp(−E/kT), per second, with that migration barrier as E. The prefactor is assumed, and entropies and correlation are left out, so it may be off by a few powers of ten. It's for a defect that is already there.", "at_100_C": {"easiest direction": {"r²SCAN": -13.6, "PBEsol": -14.9, "RPBE": -11.0, "spread": 3.9}, "perfect crystal": {"r²SCAN": -5.7, "PBEsol": -5.6, "RPBE": -4.5, "spread": 1.2}}, "at_400_C": {"easiest direction": {"r²SCAN": -1.5, "PBEsol": -2.3, "RPBE": -0.1, "spread": 2.2}, "perfect crystal": {"r²SCAN": 2.8, "PBEsol": 2.9, "RPBE": 3.5, "spread": 0.7}}}}, "structures": {"of": "B as an interstitial, at the boundary, relaxed in r²SCAN", "cell_A": [[6.328, 6.328, 0.0], [-6.328, 6.328, 0.0], [0.0, 0.0, 24.4298]], "boundary_at_z_A": 12.21, "symbols": "Al Al Ru Ru Al Al Ru Al Al Ru Ru Al Al Ru Al Al Ru Ru Al Al Ru Ru Al Ru Al Ru Al Ru Al Ru Al Ru Al Ru Al Ru Al Ru Al Ru Al Al Ru Ru Al Ru Al Ru Al Ru Al Ru Al Ru Al Ru Al Ru Al Ru Al Ru Ru Al Ru Al Ru Al Ru Al Ru Al Ru Al Ru Al Ru Al Ru Al Ru Al Al Ru Ru Al Ru Al Ru Al Ru Al Ru Al Ru Al Ru Al Ru Al Ru Al Ru Ru Al Ru Al Ru Al Ru Al Ru Al Ru Al Ru Al Ru Al Ru Al Ru Al Al Ru Ru Al Ru Al Ru Al Ru Al Ru Al Ru Al Ru Al Ru Al Ru Al Ru B", "lowest_form_A": [[2.11, 9.14, 0.0], [2.11, 12.05, 0.0], [-0.0, 10.54, 0.0], [-0.0, 7.88, 1.26], [-0.0, 12.6, 1.67], [-0.0, 12.6, 22.76], [-0.0, 7.88, 23.16], [4.22, 2.82, 0.0], [4.22, 5.72, 0.0], [2.11, 4.21, 0.0], [2.11, 1.55, 1.26], [2.11, 6.27, 1.67], [2.11, 6.27, 22.76], [2.11, 1.55, 23.16], [6.33, 9.14, 0.0], [6.33, 12.05, 0.0], [4.22, 10.54, 0.0], [4.22, 7.88, 1.26], [4.22, 12.6, 1.67], [4.22, 12.6, 22.76], [4.22, 7.88, 23.16], [2.11, 11.23, 2.18], [0.0, 9.95, 2.64], [2.11, 8.44, 2.93], [0.0, 7.0, 3.68], [0.01, 11.96, 4.15], [2.12, 10.51, 4.63], [0.01, 9.14, 5.07], [2.12, 7.76, 5.54], [0.0, 6.32, 6.1], [0.02, 11.2, 6.64], [2.12, 9.82, 7.1], [0.01, 8.45, 7.55], [2.12, 7.0, 8.04], [2.13, 11.93, 8.49], [0.03, 10.54, 9.24], [2.12, 9.02, 9.55], [0.01, 7.75, 10.02], [2.11, 6.36, 10.5], [2.11, 11.1, 10.94], [-0.04, 9.83, 12.16], [-0.01, 6.94, 12.21], [2.1, 8.44, 12.22], [2.1, 11.09, 13.5], [2.09, 6.36, 13.93], [-0.03, 7.78, 14.4], [2.1, 9.02, 14.88], [0.0, 10.55, 15.18], [2.1, 11.97, 15.92], [2.1, 7.04, 16.41], [-0.02, 8.48, 16.87], [2.1, 9.85, 17.33], [-0.01, 11.22, 17.78], [-0.02, 6.34, 18.34], [2.1, 7.78, 18.9], [-0.0, 9.15, 19.35], [2.1, 10.53, 19.8], [-0.01, 11.97, 20.28], [-0.01, 7.02, 20.76], [2.1, 8.45, 21.51], [-0.0, 9.96, 21.79], [2.11, 11.24, 22.25], [4.22, 4.9, 2.18], [2.11, 3.62, 2.63], [4.23, 2.11, 2.93], [2.12, 0.67, 3.66], [2.11, 5.63, 4.14], [4.23, 4.19, 4.62], [2.12, 2.8, 5.06], [4.23, 1.44, 5.53], [2.12, -0.02, 6.08], [2.12, 4.89, 6.58], [4.23, 3.51, 7.07], [2.12, 2.11, 7.52], [4.23, 0.67, 8.03], [4.24, 5.62, 8.54], [2.11, 4.19, 9.12], [4.3, 2.71, 9.44], [2.14, 1.4, 10.0], [4.25, 0.02, 10.54], [4.17, 4.76, 10.97], [2.06, 3.55, 13.0], [2.08, 0.56, 12.22], [4.09, 2.18, 12.17], [4.3, 4.83, 13.51], [4.19, 0.09, 13.9], [2.09, 1.41, 14.42], [4.17, 2.75, 14.89], [2.1, 4.26, 15.36], [4.21, 5.68, 15.92], [4.2, 0.71, 16.39], [2.1, 2.14, 16.89], [4.21, 3.53, 17.34], [2.1, 4.91, 17.85], [2.1, 0.01, 18.34], [4.21, 1.46, 18.89], [2.1, 2.82, 19.36], [4.21, 4.2, 19.8], [2.1, 5.65, 20.29], [2.1, 0.68, 20.76], [4.21, 2.12, 21.5], [2.11, 3.63, 21.79], [4.22, 4.91, 22.25], [6.33, 11.23, 2.18], [4.22, 9.95, 2.64], [6.33, 8.44, 2.93], [4.23, 7.0, 3.68], [4.22, 11.96, 4.15], [6.33, 10.51, 4.63], [4.22, 9.13, 5.08], [6.34, 7.76, 5.54], [4.23, 6.32, 6.1], [4.23, 11.19, 6.64], [6.34, 9.83, 7.1], [4.23, 8.45, 7.56], [6.35, 7.01, 8.04], [6.32, 11.96, 8.54], [4.23, 10.53, 9.24], [6.34, 9.04, 9.54], [4.23, 7.73, 10.02], [6.33, 6.38, 10.54], [6.36, 11.1, 10.97], [4.22, 9.83, 12.13], [4.21, 6.95, 12.22], [6.38, 8.48, 12.21], [6.22, 11.15, 13.51], [6.33, 6.42, 13.9], [4.22, 7.78, 14.41], [6.34, 9.07, 14.9], [4.19, 10.55, 15.18], [6.31, 12.0, 15.92], [6.32, 7.04, 16.4], [4.21, 8.48, 16.88], [6.32, 9.86, 17.34], [4.21, 11.22, 17.78], [4.22, 6.34, 18.34], [6.32, 7.79, 18.89], [4.21, 9.15, 19.36], [6.32, 10.53, 19.8], [4.21, 11.97, 20.28], [4.22, 7.02, 20.76], [6.32, 8.45, 21.5], [4.22, 9.96, 21.79], [6.32, 11.24, 22.25], [2.66, 3.22, 10.85]], "top_of_the_easiest_route_A": [[2.11, 9.14, 0.0], [2.11, 12.05, 0.0], [0.0, 10.54, 0.0], [0.0, 7.88, 1.26], [0.0, 12.6, 1.67], [0.0, 12.6, 22.76], [0.0, 7.88, 23.16], [4.22, 2.82, 0.0], [4.22, 5.72, 0.0], [2.11, 4.21, 0.0], [2.11, 1.55, 1.26], [2.11, 6.27, 1.67], [2.11, 6.27, 22.76], [2.11, 1.55, 23.16], [6.33, 9.14, 0.0], [6.33, 12.05, 0.0], [4.22, 10.54, 0.0], [4.22, 7.88, 1.26], [4.22, 12.6, 1.67], [4.22, 12.6, 22.76], [4.22, 7.88, 23.16], [2.11, 11.24, 2.18], [-0.0, 9.96, 2.64], [2.1, 8.47, 2.92], [-0.0, 7.03, 3.68], [0.0, 11.99, 4.14], [2.11, 10.55, 4.63], [-0.0, 9.18, 5.08], [2.1, 7.82, 5.52], [-0.0, 6.37, 6.1], [0.0, 11.26, 6.62], [2.1, 9.89, 7.1], [-0.02, 8.51, 7.56], [2.09, 7.09, 8.01], [2.12, 12.02, 8.54], [-0.04, 10.62, 9.19], [2.06, 9.08, 9.54], [-0.03, 7.79, 10.06], [2.06, 6.48, 10.48], [2.05, 11.09, 10.94], [0.02, 9.7, 12.72], [0.08, 6.85, 12.23], [2.11, 8.43, 12.23], [2.14, 11.06, 13.49], [2.11, 6.3, 13.92], [-0.01, 7.66, 14.45], [2.08, 8.98, 14.9], [-0.01, 10.48, 15.28], [2.11, 11.89, 15.93], [2.11, 6.96, 16.41], [0.0, 8.42, 16.89], [2.11, 9.78, 17.35], [0.0, 11.17, 17.82], [-0.0, 6.29, 18.35], [2.11, 7.73, 18.9], [0.0, 9.11, 19.37], [2.11, 10.49, 19.81], [-0.0, 11.94, 20.29], [0.0, 6.98, 20.77], [2.11, 8.43, 21.5], [0.0, 9.94, 21.8], [2.11, 11.22, 22.26], [4.22, 4.91, 2.18], [2.11, 3.64, 2.64], [4.22, 2.13, 2.92], [2.11, 0.7, 3.68], [2.11, 5.67, 4.14], [4.22, 4.21, 4.62], [2.11, 2.85, 5.08], [4.22, 1.48, 5.54], [2.11, 0.04, 6.1], [2.11, 4.93, 6.62], [4.22, 3.55, 7.09], [2.12, 2.18, 7.56], [4.22, 0.73, 8.05], [4.22, 5.8, 8.3], [2.15, 4.3, 9.19], [4.22, 2.74, 9.56], [2.14, 1.46, 10.06], [4.22, -0.0, 10.52], [4.22, 5.07, 10.61], [2.09, 3.37, 12.72], [2.03, 0.52, 12.23], [4.22, 1.78, 12.37], [4.22, 4.75, 13.41], [4.22, -0.11, 14.06], [2.12, 1.33, 14.45], [4.22, 2.68, 14.94], [2.12, 4.16, 15.28], [4.22, 5.57, 15.9], [4.22, 0.64, 16.45], [2.1, 2.09, 16.89], [4.22, 3.46, 17.36], [2.11, 4.84, 17.82], [2.11, -0.04, 18.35], [4.22, 1.42, 18.92], [2.1, 2.78, 19.37], [4.22, 4.16, 19.82], [2.11, 5.61, 20.29], [2.11, 0.65, 20.77], [4.22, 2.1, 21.5], [2.11, 3.61, 21.8], [4.22, 4.89, 22.26], [6.33, 11.24, 2.18], [4.22, 9.96, 2.64], [6.34, 8.47, 2.92], [4.22, 7.05, 3.63], [4.22, 11.99, 4.15], [6.33, 10.55, 4.63], [4.22, 9.18, 5.06], [6.34, 7.82, 5.52], [4.22, 6.39, 6.0], [4.22, 11.25, 6.65], [6.33, 9.89, 7.1], [4.22, 8.51, 7.53], [6.35, 7.09, 8.01], [6.32, 12.02, 8.54], [4.22, 10.56, 9.23], [6.37, 9.08, 9.54], [4.22, 7.87, 10.01], [6.37, 6.48, 10.48], [6.39, 11.09, 10.94], [4.22, 9.85, 12.12], [4.22, 6.96, 12.21], [6.33, 8.43, 12.23], [6.3, 11.06, 13.49], [6.32, 6.3, 13.92], [4.22, 7.69, 14.43], [6.36, 8.98, 14.89], [4.22, 10.41, 15.25], [6.33, 11.89, 15.93], [6.33, 6.96, 16.41], [4.22, 8.39, 16.91], [6.32, 9.78, 17.35], [4.22, 11.15, 17.81], [4.22, 6.28, 18.35], [6.33, 7.73, 18.9], [4.22, 9.1, 19.37], [6.33, 10.49, 19.81], [4.22, 11.94, 20.29], [4.22, 6.98, 20.77], [6.33, 8.43, 21.5], [4.22, 9.94, 21.8], [6.33, 11.22, 22.26], [4.22, 3.57, 11.75]]}, "notes_on_the_results": {"doubts": ["For B as an interstitial, at the boundary: its lowest form also has Al of the clean cell over 0.7 Å from any site, as when the guest pushes an atom aside or takes its place."]}, "run_times": ["search for forms and paths on the learned potential PET-MAD (145 atoms): 1,896 s on 16 vCPUs (AMD EPYC).", "r²SCAN relaxations of forms, paths and saddles in the DFT code, 6 runs (145 atoms): 11 to 107 s each on one H100.", "force constants on the learned potential PET-MAD, from which DFT's optimiser starts, 5 runs (145 atoms): 42 to 120 s each on 8 vCPUs (AMD EPYC, Intel Xeon).", "search for forms and paths on the learned potential PET-MAD, 7 runs (129 to 145 atoms): 3 to 326 s each on 8 vCPUs (AMD EPYC, Intel Xeon).", "r²SCAN single point, with a search for lower electronic states, in the DFT code, 11 runs (129 to 145 atoms): 32 to 54 s each on one H100.", "PBEsol stresses of the perfect crystal, for its lattice, in the DFT code (2 atoms): 5 s on 16 vCPUs (AMD EPYC).", "PBEsol single point, with a search for lower electronic states, in the DFT code, 6 runs (129 to 145 atoms): 18 to 25 s each on one H100.", "RPBE stresses of the perfect crystal, for its lattice, in the DFT code (2 atoms): 5 s on 16 vCPUs (AMD EPYC).", "RPBE single point, with a search for lower electronic states, in the DFT code, 6 runs (129 to 145 atoms): 19 to 29 s each on one H100.", "r²SCAN single point, with a search for lower electronic states, in the DFT code, 2 runs (128 to 144 atoms): 28 to 34 s each on one H200.", "PBEsol single point, with a search for lower electronic states, in the DFT code, 2 runs (128 to 144 atoms): 17 s each on one H200.", "RPBE single point, with a search for lower electronic states, in the DFT code, 2 runs (128 to 144 atoms): 17 to 19 s each on one H200.", "r²SCAN relaxations of forms, paths and saddles in the DFT code, 2 runs (129 atoms): 374 to 382 s each on 8 vCPUs (AMD EPYC 9755)."]}